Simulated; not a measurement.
{"formula": "RbEu4F10", "space_group": "I4/mmm", "property": "magnetic ground state among collinear orders", "method": {"name": "r²SCAN", "program": "dft", "known_error": "On compounds whose moments are Eu's in our tests, it told rightly whether a magnet has a net moment or is an antiferromagnet in 40 of 65, gave a net moment to 25 of the 51 antiferromagnets, and gave moments to all 6 that have no magnetic order. Its competing phases and elements may have used any of our builds. Put on one zero, their energies agreed within 0.13 meV per atom in nine of ten, but about one magnetic run in fifty ended in another state."}, "notes": ["The moments are spins alone, and a site's is that within a sphere whose radius is about 0.4 of its atom's shortest bond.", "A label such as Eu1 counts that element's sites, in the structure's order.", "The polarisation is averaged over about 0.1 eV.", "Eu's filled 4f levels lie too high, and can add states of one spin at the Fermi level, so the polarisation may be far too large.", "r²SCAN puts Eu's filled 4f levels too high, which narrows the gap of a compound of divalent Eu or closes it, and its volume can be 5% too small.", "Without a U, r²SCAN can turn an insulating oxide or halide with moments into a metal.", "r²SCAN can choose the wrong magnetic order in a metal."], "caution": "Some of these results are doubtful; see the notes after them.", "structure": {"cell": {"a": 4.083, "c": 30.264}, "sites": [["Rb", "2a", 0, 0, 0], ["Eu", "4e", 0, 0, 0.201], ["Eu", "4e", 0, 0, 0.3978], ["F", "4d", 0, 0.5, 0.25], ["F", "8g", 0, 0.5, 0.0641], ["F", "8g", 0, 0.5, 0.1564]], "relaxed_in": "r²SCAN", "starting_structure": "a guess, made by putting other elements into another crystal's structure, and relaxing or resizing it with learned potentials"}, "values": {"magnetic_order": "ferromagnetic", "kind_of_order_is_decided_in_this_method": false, "net_moment_μB_per_formula_unit": 27.0, "magnetisation_T": 1.25, "site_moments_μB": {"Eu1": 6.64, "Eu2": 6.47}, "spin_polarisation_at_fermi_level_percent": 100, "whole_band_gap_of_the_insulating_spin_eV": 6.53, "list_of_orders": [{"order": "parallel spins", "energy_meV_per_magnetic_atom": 0}, {"order": "spins opposed in none of the Eu1–Eu1 pairs at 4.08 Å, none at 4.14 Å, none of the Eu1–Eu2 pairs at 4.16 Å and all of the Eu2–Eu2 pairs at 6.19 Å", "energy_meV_per_magnetic_atom": 0.0}, {"order": "spins opposed in none of the Eu1–Eu1 pairs at 4.08 Å, none at 4.14 Å, half of the Eu1–Eu2 pairs at 4.16 Å and all of the Eu2–Eu2 pairs at 6.19 Å", "energy_meV_per_magnetic_atom": 0.5}, {"order": "spins opposed in all of the Eu1–Eu1 pairs at 4.08 Å, half at 4.14 Å, half of the Eu1–Eu2 pairs at 4.16 Å and none of the Eu2–Eu2 pairs at 6.19 Å", "energy_meV_per_magnetic_atom": 4.0}]}, "ground_state": {"method": "r²SCAN", "program": "dft", "energy_above_hull_meV_per_atom": 0}, "notes_on_the_results": {"notes": ["By their coarse meshes of k-points, the list's energies can be several meV off.", "The magnetic order is undecided, since the lowest states are too close to rank with confidence. One of them has opposed spins and no net moment, and the values are for another.", "This is the lowest state found from 22 collinear starts. The list's distances and energies, per Eu, are from rougher runs with fewer k-points, on the structure relaxed from parallel spins. With the full k-points, and relaxed only where that promised a gain, the best other state lies within 0.1 meV per Eu of it. The list leaves out further states, from +0.7 up.", "The ground state's Fermi level lies less than 0.1 eV below a gap of about 1.2 eV, with 1 hole between them for every 15 atoms. It is a half-metal, with its gap in the minority spin."]}}